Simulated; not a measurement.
{"series": "The 180° wall on (10-10), the zigzag inversion boundary IDB*, in AlN, with P in place of N, neutral, at (0.667, 0.333, 0) of the non-polar parent's cell", "what_changes": "the cell's width", "about": "These values are gathered from the members' own records, and the series may have further members that aren't given here. A pair of members is compared in the methods that have both. The methods disagree on it if two put it in opposite orders, each by more than any stated margin, and it's otherwise too close to tell if one is within that margin. Signs are counted likewise. A percentage is null where the mean size is within the margin. Agreement between methods doesn't show that they're right.", "quantities": [{"quantity": "the defect's binding energy to the wall, in eV", "methods_and_checks": ["Plane-wave PAW DFT at 0 K in the DFT code. The structures are r²SCAN+rVV10's, and the other methods are single points on those, scaled to their own lattices. No measured binding energy was found. In cells of 1.5 to 2.25 times the area, those of 54 cases in wurtzites changed on average by 7% of their mean size (one more took another form), three in PbTiO₃ by 27% and nine in HfO₂ by 23%."], "members": [{"member": "one defect to 93 Å²", "r²SCAN+rVV10": 0.032, "r²SCAN": 0.031, "PBEsol": 0.027, "LDA": 0.028, "HSE06": 0.03}, {"member": "one defect to 185 Å²", "r²SCAN+rVV10": 0.04, "r²SCAN": 0.039, "PBEsol": 0.036, "LDA": 0.036, "HSE06": 0.039}], "agreement": {"margin": 0.02, "all methods": {"on_each_member's_sign": {"agree": 2, "disagree": 0}, "on_each_pair's_order": {"agree": 0, "disagree": 0, "too_close_to_tell": 1}}, "r²SCAN against r²SCAN+rVV10": {"on_each_member's_sign": {"agree": 2, "disagree": 0}, "on_each_pair's_order": {"agree": 0, "disagree": 0, "too_close_to_tell": 1}, "mean_difference": -0.001, "mean_absolute_difference_as_percent_of_the_mean_size": 2.8, "mean_absolute_difference_in_changes_between_members_as_percent_of_their_mean_size": null}, "PBEsol against r²SCAN+rVV10": {"on_each_member's_sign": {"agree": 2, "disagree": 0}, "on_each_pair's_order": {"agree": 0, "disagree": 0, "too_close_to_tell": 1}, "mean_difference": -0.0045, "mean_absolute_difference_as_percent_of_the_mean_size": 12.5, "mean_absolute_difference_in_changes_between_members_as_percent_of_their_mean_size": null}, "LDA against r²SCAN+rVV10": {"on_each_member's_sign": {"agree": 2, "disagree": 0}, "on_each_pair's_order": {"agree": 0, "disagree": 0, "too_close_to_tell": 1}, "mean_difference": -0.004, "mean_absolute_difference_as_percent_of_the_mean_size": 11.1, "mean_absolute_difference_in_changes_between_members_as_percent_of_their_mean_size": null}, "HSE06 against r²SCAN+rVV10": {"on_each_member's_sign": {"agree": 2, "disagree": 0}, "on_each_pair's_order": {"agree": 0, "disagree": 0, "too_close_to_tell": 1}, "mean_difference": -0.0015, "mean_absolute_difference_as_percent_of_the_mean_size": 4.2, "mean_absolute_difference_in_changes_between_members_as_percent_of_their_mean_size": null}}}, {"quantity": "the barrier of the step through the defect, as the mean of its two directions, less the clean wall's, in eV", "methods_and_checks": ["Plane-wave PAW DFT at 0 K in the DFT code. The structures are r²SCAN+rVV10's, and the other methods are single points on those, scaled to their own lattices. These barriers are for a periodic cell, and none has been checked against a measurement. In AlN eight defects' effects on one changed by 100% of their mean size, on average, in a cell of twice the area. The wall was held flat, so that all the rows of atoms in one plane reverse together. A wall that moves row by row meets lower barriers."], "members": [{"member": "one defect to 93 Å²", "r²SCAN+rVV10": 0.2, "r²SCAN": 0.21, "PBEsol": 0.167, "LDA": 0.166, "HSE06": 0.21}, {"member": "one defect to 185 Å²", "r²SCAN+rVV10": -0.069, "r²SCAN": -0.048, "PBEsol": -0.093, "LDA": -0.11, "HSE06": -0.044}], "agreement": {"margin": 0.02, "all methods": {"on_each_member's_sign": {"agree": 2, "disagree": 0}, "on_each_pair's_order": {"agree": 1, "disagree": 0}}, "r²SCAN against r²SCAN+rVV10": {"on_each_member's_sign": {"agree": 2, "disagree": 0}, "on_each_pair's_order": {"agree": 1, "disagree": 0}, "mean_difference": 0.0155, "mean_absolute_difference_as_percent_of_the_mean_size": 11.5, "mean_absolute_difference_in_changes_between_members_as_percent_of_their_mean_size": 4.1}, "PBEsol against r²SCAN+rVV10": {"on_each_member's_sign": {"agree": 2, "disagree": 0}, "on_each_pair's_order": {"agree": 1, "disagree": 0}, "mean_difference": -0.0285, "mean_absolute_difference_as_percent_of_the_mean_size": 21.2, "mean_absolute_difference_in_changes_between_members_as_percent_of_their_mean_size": 3.3}, "LDA against r²SCAN+rVV10": {"on_each_member's_sign": {"agree": 2, "disagree": 0}, "on_each_pair's_order": {"agree": 1, "disagree": 0}, "mean_difference": -0.0375, "mean_absolute_difference_as_percent_of_the_mean_size": 27.9, "mean_absolute_difference_in_changes_between_members_as_percent_of_their_mean_size": 2.6}, "HSE06 against r²SCAN+rVV10": {"on_each_member's_sign": {"agree": 2, "disagree": 0}, "on_each_pair's_order": {"agree": 1, "disagree": 0}, "mean_difference": 0.0175, "mean_absolute_difference_as_percent_of_the_mean_size": 13.0, "mean_absolute_difference_in_changes_between_members_as_percent_of_their_mean_size": 5.6}}}, {"quantity": "the highest climb to pass the defect, in the harder direction, less the clean wall's barrier, in eV", "methods_and_checks": ["Plane-wave PAW DFT at 0 K in the DFT code. The structures are r²SCAN+rVV10's, and the other methods are single points on those, scaled to their own lattices. These barriers are for a periodic cell, and none has been checked against a measurement. In AlN eight defects' effects on one changed by 100% of their mean size, on average, in a cell of twice the area. The wall was held flat, so that all the rows of atoms in one plane reverse together. A wall that moves row by row meets lower barriers."], "members": [{"member": "one defect to 93 Å²", "r²SCAN+rVV10": 0.354, "r²SCAN": 0.367, "PBEsol": 0.304, "LDA": 0.303, "HSE06": 0.371}, {"member": "one defect to 185 Å²", "r²SCAN+rVV10": 0.09, "r²SCAN": 0.114, "PBEsol": 0.054, "LDA": 0.051, "HSE06": 0.122}], "agreement": {"margin": 0.02, "all methods": {"on_each_member's_sign": {"agree": 2, "disagree": 0}, "on_each_pair's_order": {"agree": 1, "disagree": 0}}, "r²SCAN against r²SCAN+rVV10": {"on_each_member's_sign": {"agree": 2, "disagree": 0}, "on_each_pair's_order": {"agree": 1, "disagree": 0}, "mean_difference": 0.0185, "mean_absolute_difference_as_percent_of_the_mean_size": 8.3, "mean_absolute_difference_in_changes_between_members_as_percent_of_their_mean_size": 4.2}, "PBEsol against r²SCAN+rVV10": {"on_each_member's_sign": {"agree": 2, "disagree": 0}, "on_each_pair's_order": {"agree": 1, "disagree": 0}, "mean_difference": -0.043, "mean_absolute_difference_as_percent_of_the_mean_size": 19.4, "mean_absolute_difference_in_changes_between_members_as_percent_of_their_mean_size": 5.3}, "LDA against r²SCAN+rVV10": {"on_each_member's_sign": {"agree": 2, "disagree": 0}, "on_each_pair's_order": {"agree": 1, "disagree": 0}, "mean_difference": -0.045, "mean_absolute_difference_as_percent_of_the_mean_size": 20.3, "mean_absolute_difference_in_changes_between_members_as_percent_of_their_mean_size": 4.5}, "HSE06 against r²SCAN+rVV10": {"on_each_member's_sign": {"agree": 2, "disagree": 0}, "on_each_pair's_order": {"agree": 1, "disagree": 0}, "mean_difference": 0.0245, "mean_absolute_difference_as_percent_of_the_mean_size": 11.0, "mean_absolute_difference_in_changes_between_members_as_percent_of_their_mean_size": 5.7}}}]}